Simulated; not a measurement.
{"material": "amorphous Si₇₅Al₁₃Ta₁₂ oxide", "family": "silicate, aluminate and oxynitride glasses", "design": {"Al": 13, "Mg": 0, "Sr": 0, "La": 0, "Y": 0, "Sc": 0, "Ta": 12, "Ti": 0, "nitrogen": 0}, "nominal_atomic_percent": {"Si": 25.04, "Al": 4.34, "Ta": 4.01, "O": 66.61}, "method": "One small cell of this glass, which a learned potential quenched from the melt. r²SCAN in the DFT code relaxed the atoms without spin, in a cell whose volume the potential had set, and HSE06 was run on the result. A gap lies between a cell's highest filled and lowest empty levels at Γ, so tail and defect states count. The formation energy is from the elements' crystals and O₂ and N₂ molecules, with no correction. The quench is many orders of magnitude faster than any real melt's, and the glass has no hydrogen or pores, so a deposited film may be denser or lighter. This composition may crystallise or unmix when it is really melted.", "check_against_measurements": "None of these values has been checked against measurements.", "atoms_in_the_cell": {"Al": 3, "O": 52, "Si": 20, "Ta": 3}, "shows_crystalline_order": false, "formation_energy_ev_per_atom": -2.92, "r2scan_gap_ev": 3.653, "hse06_gap_ev": 4.893, "relaxation": {"converged": true, "steps": 9, "energy_change_ev": -0.145, "largest_force_left_ev_per_angstrom": 0.035}, "structure_from_the_learned_potential": {"cubic_cell_side_angstrom": 10.66, "positions_angstrom": {"Al": [[5.649, 3.792, 1.33], [6.098, 7.15, 4.856], [7.505, 4.513, 10.206]], "O": [[2.153, 9.45, 3.562], [9.082, 8.552, 7.869], [8.664, 1.525, 5.881], [9.726, 6.08, 7.271], [2.741, 5.719, 8.931], [8.453, 4.431, 5.622], [6.568, 2.171, 7.73], [1.518, 7.304, 7.16], [0.409, 4.67, 9.744], [3.32, 5.159, 5.977], [8.841, 3.531, 10.434], [0.534, 1.426, 6.203], [8.079, 9.816, 5.691], [7.496, 3.105, 3.69], [10.186, 2.632, 8.343], [7.415, 5.29, 8.643], [5.141, 3.517, 4.995], [10.534, 9.066, 2.083], [9.008, 5.131, 3.07], [5.468, 2.503, 2.501], [10.505, 7.155, 0.174], [3.46, 10.218, 8.445], [10.162, 7.96, 5.568], [2.509, 7.12, 4.408], [10.547, 0.007, 8.468], [2.575, 0.755, 0.018], [1.897, 5.591, 1.34], [1.18, 0.735, 2.174], [5.627, 9.998, 6.947], [6.013, 3.508, 10.155], [1.947, 1.669, 8.298], [2.492, 4.556, 3.601], [8.462, 7.39, 1.609], [9.158, 9.348, 10.417], [7.068, 5.075, 1.207], [0.756, 5.545, 5.362], [4.378, 1.859, 9.215], [7.913, 0.089, 8.377], [10.392, 0.097, 4.147], [5.907, 5.753, 6.05], [10.065, 2.824, 4.157], [6.148, 1.181, 4.953], [4.86, 4.014, 7.706], [2.081, 7.907, 9.656], [3.174, 9.465, 5.916], [4.083, 7.851, 7.728], [4.788, 8.208, 4.413], [4.307, 4.802, 1.586], [0.375, 2.217, 0.163], [2.433, 2.961, 1.533], [7.62, 7.384, 5.997], [6.79, 6.509, 3.432]], "Si": [[10.054, 1.425, 5.044], [8.829, 3.875, 4.111], [0.259, 6.725, 6.355], [5.472, 2.875, 8.679], [3.079, 0.934, 9.154], [8.805, 8.541, 6.263], [2.827, 4.436, 2.035], [2.284, 5.584, 4.806], [7.853, 6.064, 2.336], [2.696, 7.222, 8.295], [4.149, 9.427, 7.224], [9.168, 9.865, 8.853], [0.741, 10.107, 3.024], [6.02, 2.514, 4.034], [4.779, 4.539, 6.182], [1.644, 1.674, 0.982], [9.654, 8.304, 0.934], [10.283, 3.252, 9.846], [0.437, 1.398, 7.807], [3.189, 8.592, 4.532]], "Ta": [[7.936, 5.643, 6.913], [7.1, 0.629, 6.613], [1.369, 6.174, 10.332]]}}, "structure_relaxed_by_dft": {"cubic_cell_side_angstrom": 10.66, "positions_angstrom": {"Al": [[5.668, 3.77, 1.342], [6.082, 7.17, 4.846], [7.518, 4.52, 10.197]], "O": [[2.155, 9.436, 3.542], [9.154, 8.551, 7.855], [8.668, 1.492, 5.866], [9.683, 6.069, 7.209], [2.733, 5.738, 8.938], [8.402, 4.348, 5.634], [6.562, 2.147, 7.734], [1.487, 7.274, 7.171], [0.441, 4.635, 9.758], [3.337, 5.158, 5.963], [8.853, 3.548, 10.465], [0.536, 1.422, 6.228], [8.047, 9.772, 5.699], [7.5, 3.082, 3.642], [10.148, 2.624, 8.361], [7.451, 5.295, 8.641], [5.175, 3.539, 4.967], [10.52, 9.107, 2.081], [9.007, 5.119, 3.101], [5.448, 2.478, 2.496], [10.517, 7.146, 0.221], [3.411, 10.238, 8.438], [10.149, 7.938, 5.535], [2.477, 7.133, 4.459], [10.565, 0.014, 8.502], [2.597, 0.772, 0.03], [1.999, 5.67, 1.328], [1.207, 0.764, 2.188], [5.578, 10.031, 6.948], [6.033, 3.511, 10.154], [1.928, 1.726, 8.331], [2.505, 4.568, 3.588], [8.473, 7.393, 1.635], [9.154, 9.329, 10.412], [7.091, 5.069, 1.213], [0.76, 5.51, 5.369], [4.362, 1.894, 9.203], [7.945, 0.066, 8.335], [10.426, 0.105, 4.158], [5.91, 5.77, 6.046], [10.076, 2.818, 4.175], [6.15, 1.189, 4.952], [4.9, 4.035, 7.696], [2.006, 7.914, 9.631], [3.12, 9.481, 5.916], [4.045, 7.876, 7.718], [4.766, 8.215, 4.428], [4.353, 4.803, 1.607], [0.356, 2.173, 0.152], [2.423, 3.01, 1.481], [7.617, 7.365, 6.013], [6.788, 6.49, 3.447]], "Si": [[10.072, 1.419, 5.063], [8.82, 3.84, 4.11], [0.253, 6.719, 6.325], [5.484, 2.874, 8.673], [3.065, 0.957, 9.161], [8.813, 8.527, 6.268], [2.858, 4.463, 2.019], [2.286, 5.579, 4.807], [7.865, 6.063, 2.361], [2.675, 7.237, 8.307], [4.107, 9.452, 7.215], [9.191, 9.856, 8.853], [0.757, 10.124, 3.018], [6.024, 2.494, 4.013], [4.8, 4.537, 6.166], [1.652, 1.686, 0.974], [9.665, 8.308, 0.939], [10.28, 3.242, 9.855], [0.426, 1.409, 7.835], [3.17, 8.601, 4.544]], "Ta": [[7.896, 5.607, 6.88], [7.094, 0.611, 6.605], [1.373, 6.164, 10.328]]}}, "run_times": ["a learned potential's quench at 7 K/ps in LAMMPS, 4 melts to a run, 4 runs (399 to 401 atoms): 3,500 to 3,933 s each on 4 vCPUs (AMD EPYC).", "a learned potential's quench of 6 small cells in LAMMPS (78 atoms): 215 s on 4 vCPUs (AMD EPYC).", "r²SCAN relaxation, 6 runs (78 to 83 atoms): 43 to 97 s each on 16 vCPUs (AMD EPYC, Intel Xeon).", "r²SCAN single point, 6 runs (78 to 83 atoms): 6 to 18 s each on 16 vCPUs (AMD EPYC, Intel Xeon).", "HSE06 single point, 6 runs (78 to 83 atoms): 14 to 48 s each on 16 vCPUs (AMD EPYC, Intel Xeon)."]}